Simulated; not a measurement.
{"reaction": "SiH2Cl2 + SiHCl3 → SiHCl2SiCl3 + H2", "what": "Silylation in the gas: the SiCl3 of SiHCl3 takes the place of H on Si, and that leaves with its H.", "about": "One reaction of two uncharged molecules in the gas. The first is a precursor for atomic layer or chemical vapour deposition, a fragment of one or the product of its earlier exchanges, and the other a co-reactant, etchant, by-product or radical that it may meet. Such reactions run where doses overlap, and are only analogues of those on a surface. The reaction was listed by rule, so the same pair may react faster in another way, and its molecules may never have been made. Each is taken as a monomer, though some, such as BH3 and many of Al's, dimerise. Formulas show which atoms are joined, and no multiple bonds.", "method": {"program": "PySCF 2.15.1, in Gaussian basis sets with density fitting. Elements beyond Kr have scalar-relativistic core potentials, and lighter ones no relativity.", "search": "The learned potential OrbMol-v2 searched each molecule's shapes, conformers and spins. It sought the path from random guesses with the bonds half made, and by drawing the free molecules together, and followed each saddle down on both sides. Isomers of one complex are taken to interconvert freely.", "structures": "The lowest few forms of each molecule and the lowest path's saddles were relaxed in ωB97X-D3(BJ), in def2-TZVP with def2-SVP on C and H. So were that path's intermediates, and the reactants' complex and the deepest one where the potential binds them by over 34 kJ/mol, in one whole spin. That functional also gave the harmonic vibrations (by finite differences), the dipoles, the Mayer bond orders and the Hirshfeld charges, whose free atoms are spherical, spin-restricted Hartree–Fock ones.", "energies": "Single points on those structures in def2-TZVPD, with no counterpoise correction. ωB97M-V is the main method, and each molecule has the spin that is lowest in it. Open shells are unrestricted, and so is a singlet saddle, pair's complex or molecule with a partly filled d shell, where ωB97X-D3(BJ) finds that lower. Those states were tested for stability only in that functional, from which the others start. The d⁰ molecules of Cr, Ru and Os were tested too, unless a doubt says otherwise, but are taken as open shells only where all four functionals prefer that by 8 kJ/mol or more, since exact exchange favours it. Other singlet molecules are restricted and untested. r²SCAN has no exact exchange, and usually puts barriers too low. Spin–orbit coupling is left out, but for the levels of free O, OH and halogen atoms, which are from separate first-order PBE0 runs in our DFT code.", "CCSD(T)": "On restricted Hartree–Fock orbitals with a frozen core, in def2-TZVPP, plus MP2's change on going to def2-QZVPP. It isn't extrapolated to a complete basis. Transition metals' outer s and p shells, and the d shells of Ga to Br and In to I, are correlated in these valence bases with no counterpoise correction, which overbinds their saddles and complexes (by up to 26 kJ/mol, or 39%, in a few tests in MP2).", "thermal_terms": "Ideal gases at 1 bar, of rigid rotors with unscaled harmonic vibrations, each in one conformer. The entropy of modes under about 100 cm⁻¹ is damped by Grimme's formula. All the methods share these terms.", "rates": "Transition-state theory from the free reactants over each saddle, with Eckart's tunnelling. That is in series with their meeting, as hard spheres 5 Å across, and with the products' parting, by detailed balance with such a meeting (or for a single product, with its falling apart at kT/h). They're forward rates, in the limit of high pressure, with any complex in a steady state. An error of 10 kJ/mol changes one eightfold at 300 °C. The shared entropies' error can be tenfold too, and isn't in the spread."}, "known_errors": ["Against measurements on small molecules, ωB97M-V missed three of our five marks. Its reaction enthalpies are off by 7 kJ/mol on average (8%) in 27 cases with no transition metal, which passed, and by 20 (24%) in 14 with one, which missed. Its 16 rates of abstraction are off threefold on average, which passed. Its 12 other rates are off twentyfold, and their changes between like cases by 106%, which missed. The worst are its only two of transition metals: Ti(NMe2)4 with NH3 is ten million times too slow, for no known reason, and Fe(CO)4 with H2, which changes spin, 20,000 times too fast. Its 20 activation energies are off by 7 kJ/mol (42%), which missed. In that order CCSD(T), which lacks that Ti case, is off by 6%, 16%, elevenfold, eightfold and 21%. Four more cases have no calculated rate. Nearly all the rates are of silanes and germanes, and none is of Mo, W, Ru, Rh or Ir, nor of an exchange between centres, a silylation, an addition to an oxo or a transfer of O.", "In 47 random cases with a rate, most of them small, a separate search from other random starts gave one over ten times higher in 1 (2%), by 300,000 times, and over ten times lower in 2.", "DFT refines only the potential's lowest saddle for a stage, unless that fails. "], "molecules": {"SiH2Cl2": {"spin": "singlet", "reacting_bonds": ["Si–H 1.47 Å, order 0.94"], "charges_e": ["Si +0.35"], "dipole_D": 1.23, "symmetry_number": 2}, "SiHCl3": {"spin": "singlet", "reacting_bonds": ["H–Si 1.47 Å, order 0.94"], "dipole_D": 0.83, "symmetry_number": 3}, "SiHCl2SiCl3": {"spin": "singlet", "reacting_bonds": ["Si–Si 2.31 Å, order 0.90"], "charges_e": ["Si +0.25"], "dipole_D": 0.9, "symmetry_number": 1}, "H2": {"spin": "singlet", "reacting_bonds": ["H–H 0.76 Å, order 1.00"], "dipole_D": 0.0, "symmetry_number": 2}}, "reaction_enthalpy_at_298_K_kJ_mol": {"ωB97M-V": 20.3, "PW6B95-D3(BJ)": 11.9, "PBE0-D3(BJ)": 6.4, "r²SCAN-D4": 9.5, "CCSD(T)": 19.4, "range": "13.9 kJ/mol, 103% of their mean size", "signs": "agree"}, "of_which_zero_point_kJ_mol": -15.6, "reaction_entropy_at_298_K_J_mol_K": -37.7, "ωB97M-V_reaction_free_energy_at_1_bar_kJ_mol": {"100 °C": 35.2, "200 °C": 39.8, "300 °C": 44.2, "400 °C": 48.4}, "paths": [{"whole_spin": "singlet", "tries": 192, "path": "The lowest found. A lower one may exist.", "stages": [{"saddle_between": "the reactants' complex and the products' complex, by descents in DFT", "imaginary_mode_cm-1": "1210i", "enthalpy_over_the_free_reactants_at_298_K_kJ_mol": {"ωB97M-V": 279.4, "PW6B95-D3(BJ)": 263.6, "PBE0-D3(BJ)": 246.0, "r²SCAN-D4": 249.3, "CCSD(T)": 288.4, "range": "42.4 kJ/mol, 16% of their mean size", "signs": "agree"}, "of_which_zero_point_kJ_mol": -5.0, "entropy_at_298_K_J_mol_K": -153.6, "parting": ["Si–H 1.69 Å, order 0.43", "H–Si 1.96 Å, order 0.19"], "forming": ["Si–Si 2.56 Å, order 0.63", "H–H 0.98 Å, order 0.39"], "other_bonds_between_the_two": ["Si–H 1.61 Å, order 0.35"], "charge_on_the_first_reactants_atoms_e": 0.08, "structure_Å": "Cl 0.00 0.00 0.00; Si 1.81 0.65 -0.69; H 2.73 -0.22 -1.81; H 2.73 1.58 -0.01; Cl 1.16 1.77 -2.32; Cl 2.13 -2.92 1.06; Si 2.81 -0.99 1.00; H 2.74 -0.64 -0.93; Cl 2.33 -0.10 2.77; Cl 4.86 -1.05 0.87"}]}], "rates": {"°C": [100, 200, 300, 400], "log10_rate_constant_cm3_per_molecule_and_s": {"ωB97M-V": [-53.2, -45.0, -39.7, -35.8], "PW6B95-D3(BJ)": [-51.0, -43.3, -38.2, -34.6], "PBE0-D3(BJ)": [-48.5, -41.3, -36.6, -33.2], "r²SCAN-D4": [-49.0, -41.7, -36.9, -33.5], "CCSD(T)": [-54.4, -46.0, -40.5, -36.5], "range": [5.9, 4.7, 3.9, 3.3]}, "ωB97M-V_log10_chance_per_collision": [-43.6, -35.5, -30.2, -26.4], "ωB97M-V_limited_at_300_°C_by": "a saddle", "ωB97M-V_tunnelling_factor_at_the_highest_saddle": [3.1, 1.9, 1.5, 1.3]}, "run_times": ["search over shapes, conformers and spins, with the learned potential OrbMol-v2, 4 runs (2 to 8 atoms): 12 to 17 s each on 4 vCPUs (AMD EPYC, Intel Xeon).", "ωB97X-D3(BJ) relaxations and vibrations, and single points in four functionals, in PySCF, 2 runs (2 to 5 atoms): 8 to 66 s each on 4 vCPUs (AMD EPYC).", "ωB97X-D3(BJ) relaxations and vibrations, and single points in four functionals, in PySCF, 2 runs (5 to 8 atoms): 83 to 547 s each on 8 vCPUs (AMD EPYC, Intel Xeon).", "search for a reaction's path, with the learned potential OrbMol-v2, 2 runs (10 atoms): 207 to 255 s each on 16 vCPUs (AMD EPYC, Intel Xeon).", "ωB97X-D3(BJ) saddle search and vibrations, and single points in four functionals, in PySCF (10 atoms): 1,535 s on 8 vCPUs (Intel Xeon).", "CCSD(T) in a triple-zeta basis, and MP2 in that and a quadruple-zeta one, in PySCF, 2 runs (8 to 10 atoms): 1,014 to 1,278 s each on 16 vCPUs (AMD EPYC).", "CCSD(T) in a triple-zeta basis, and MP2 in that and a quadruple-zeta one, in PySCF, 3 runs (2 to 5 atoms): 4 to 143 s each on 4 vCPUs (AMD EPYC)."]}